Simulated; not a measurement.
{"formula": "Ta2Mn3Al", "space_group": "P6_3/mmc", "property": "magnetocrystalline anisotropy and orbital moments", "method": {"name": "r²SCAN with spin–orbit coupling, in the projected form, by second variation, summed by tetrahedra, without the spins' canting", "program": "dft", "known_error": "On 20 ferromagnetic metals in our tests, given their measured structures and orders, it had the measured easy direction for 16 and the anisotropy constant within a factor of two for 10, but another order can reverse its sign. r²SCAN has no unique form for spins that can tilt. On 60 random magnets with small cells, in the DFT code but with smearing, older PAW data and coarser k-meshes, the spin–orbit part in its multicollinear form, which we trust less, differed from the projected form's by a median of 21%, and had the other sign for 6."}, "notes": ["With so heavy an element, second variation can be a third off a self-consistent result.", "The anisotropy is for 0 K, and includes the dipolar energy. We haven't tested the orbital moments against measurements.", "The remaining notes are on the crystal's structure and ground state.", "r²SCAN can give a metal moments that are too large, or that the real one lacks, and can choose the wrong order."], "caution": "The crystal's structure or ground state is in some doubt; see the notes after the results.", "structure": {"cell": {"a": 4.94, "c": 8.157}, "sites": [["Ta", "4f", "1/3", "2/3", 0.0657], ["Mn", "6h", 0.8277, 0.6554, 0.25], ["Al", "2a", 0, 0, 0]], "relaxed_in": "r²SCAN", "starting_structure": "a guess, made by putting other elements into another crystal's structure, and relaxing or resizing it with learned potentials"}, "values": {"anisotropy_constant_MJ_per_m3": 3.21, "anisotropy_energy_meV_per_magnetic_atom": 0.58, "easy_axis": "c", "hard_axis": "[110]", "direction_is_clear_of_the_k_point_error": true, "orbital_moments_μB": {"spins along c": {"Ta": -0.009, "Mn": -0.009}, "spins along [1 −1 0]": {"Ta": -0.001, "Mn": 0.011}}}, "ground_state": {"method": "r²SCAN", "program": "dft", "energy_above_hull_meV_per_atom": 0, "magnetic_order": "antiferromagnetic"}, "notes_on_the_results": {"notes": ["In the calculated order, spins are opposed in 2/3 of the Mn–Mn pairs at 2.39 Å and in 2/3 at 2.55 Å. The real crystal's pattern can be another.", "Spin–orbit coupling is added to the collinear state by second variation. In r²SCAN the spin moments within atomic spheres are Ta ±0.17; Mn ±2.58 and ±2.52 μB.", "The easiest direction is c. Spins along [1 −1 0] cost 0.58 meV per magnetic atom more, and along [110], the hardest, 1.31. The barrier between the first two is K = 3.21 MJ/m³, to within about 0.13 from the k-points and how they are summed. The order has less symmetry than the crystal, and these directions are for one of its domains.", "In meV per magnetic atom, the energy along [1 −1 0] less that along c is made of +0.52 from spin–orbit coupling in second variation with smearing, −0.01 from removing the smearing and +0.06 from the dipolar fields between the atoms (without a sample's shape). Half the change in each element's spin–orbit energy is Ta +0.48, Mn +0.00, Al +0.00. That splits what two elements cause together equally between them, and would add up to the first part if second order were exact.", "Orbital moments are means over a site's atoms, projected on orthogonalised (Löwdin) atomic orbitals, in second variation, and positive where parallel to the atom's spin.", "The dipolar part is summed over the spin density of the run without spin–orbit coupling. It leaves out each atom's field on itself, taking an atom to be all the points that lie nearest to it.", "In its projected form, r²SCAN sees the spin density only along the direction that is being tested, so a tilt of the spins away from that direction has no exchange field. Symmetry lets the spins cant when they lie along some of these directions. The projected form leaves out the energy of that canting, which can exceed the whole anisotropy, and reverse its sign.", "The finest k-mesh has 2,048 points. The directions' energies are summed on it by tetrahedra, which have no smearing but converge more slowly with the k-mesh. The density, the spin and orbital moments and the elements' shares have a Gaussian smearing of 0.1 eV. The PAW data and the cutoff, of 528 eV, are the defaults of the DFT code.", "The remaining notes are on the crystal's structure and ground state.", "A non-collinear magnetic order, of which none was calculated, is likely to be lower.", "In its magnetic order, a distortion strains the crystal by up to 1.6% and shifts atoms by up to 0.04 Å, which is averaged out in the structure that is given."]}, "run_times": {"this_property": ["r²SCAN single point (12 atoms, 256 k-points, spin-polarised): 1.7 min on 8 vCPUs (Intel Xeon).", "NumPy and SciPy, dipolar sum over the spin density: 21 s on 8 vCPUs (Intel Xeon).", "r²SCAN single point with force-theorem magnetic anisotropy, continued from the converged state (12 atoms, 256 k-points, 2,048-point k-mesh for the non-self-consistent bands, spin-polarised): 13 min on 8 vCPUs (Intel Xeon).", "Together these used 2.0 vCPU-hours."]}}